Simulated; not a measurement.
{"material": "C2/c Ta₂O₅(111) on C2/c GdNbO₄(010)", "family": "junctions of semiconductors and insulators", "design": {"substrate": "GdNbO4", "film": "Ta2O5", "fit": 1}, "method": "One abrupt interface between two stoichiometric slabs in vacuum, at 0 K, with the film strained to the substrate. Indices are on the axes of each space group's standard setting. Each crystal was relaxed beforehand in r²SCAN+rVV10 in VASP. The learned potential PET-MAD ranked its faces and endings, and with D3 chose the arrangement, and but for magnetic metals and some other magnets set the film's thinning and inner displacements and each slab's far face, which DFT holds as they are. r²SCAN+rVV10 in our DFT code (PAW, 480 eV, dipole correction) relaxed up to 6 Å on each side of the interface, and the same atoms of each slab alone, for up to three pairs of endings. The values are those of the pair with the highest work of separation less the cost of its two cuts, which is the potential's less what the bare slabs gain in DFT. Band edges are those of the unstrained bulk crystals in HSE06, plus any spin–orbit shift from r²SCAN in VASP, lined up by the atoms' potentials in each slab's middle, and followed to the interface along any field there.", "check_against_measurements": {"summary": "The valence offsets were compared with published measurements on 103 pairs, whatever face was measured, and the conduction offsets on 40, many of them derived from measured gaps. They were 0.91 and 0.93 eV off (root mean square). Half of the valence offsets were within 0.38 eV, but 19 missed by over 1 eV, and the worst by 3.9 eV. Sorted afterwards, those with a face that is said to be made neutral by a partly filled plane, or with a warning of a field, did no better than predicting no change, and those with a gap of over 6 eV were about 1.2 eV off. The work and the dipole are unchecked. About a fifth of the library was added after this comparison: most of its magnets, ordered alloys and semimetals, every crystal of over 24 atoms, and those with Pr, Nd or a noble gas.", "properties": {"valence offset": {"bar": "missed, with a mean error in a change of 0.92 eV, against a bar of 0.35 and 1.76 for predicting no change", "least_change_taken_as_resolved": "0.95 eV"}, "conduction offset": {"bar": "missed, with a mean error in a change of 0.70 eV, against a bar of 0.35 and 1.42 for predicting no change", "least_change_taken_as_resolved": "0.95 eV"}}}, "known_limit": "Where our DFT code holds a lanthanide's 4f shell in the core, it uses pslibrary's PAW files with an added f projector. That projector was set by agreement with VASP, so a repeat in VASP isn't wholly independent. Our DFT code often warns that a k-mesh, which is shifted off Γ, lacks the crystal's symmetry. For 107 bulk crystals with that warning, the HSE06 gaps were within 0.1 eV of VASP's. Its effect on the slabs is untested.", "warnings": ["The 4f electrons of Gd are held in the core, as for a trivalent atom, by pslibrary's PAW files with an added f projector that was set by agreement with VASP.", "This is the B form of Ta₂O₅, which is made under pressure, and not the form of usual films.", "Nothing tests how far the two crystals would react in time, or whether this interface could be grown. Other faces, endings or oxygen contents can give very different values."], "substrate": {"formula": "GdNbO4", "space_group": "C2/c", "lattice_lengths_A": [7.089, 11.015, 5.095], "face": "(010)", "cells_in_the_ending": 1, "outer_planes_before_relaxing": "O₂, GdNb at 1.0 Å, O₂ at 2.0 Å, O₂ at 2.7 Å", "on_the_relaxed_bare_face": "each element's outermost atom lies at a depth of 0.0 Å for O, 0.9 Å for Gd and 1.1 Å for Nb", "hse06_gap_eV": 5.19, "r2scan_rvv10_gap_without_spin_orbit_coupling_eV": 4.12, "spin_orbit_coupling_included": true, "bare_ionisation_energy_eV": 8.29, "bare_electron_affinity_eV": 3.1}, "film": {"formula": "Ta2O5", "space_group": "C2/c", "lattice_lengths_A": [12.798, 4.838, 5.511], "face": "(111)", "cells_in_the_ending": 1, "outer_planes_before_relaxing": "O₂, Ta₂O₂ at 0.8 Å, O₂ at 1.3 Å, Ta₂O₂ at 1.9 Å", "on_the_relaxed_bare_face": "each element's outermost atom lies at a depth of 0.0 Å for O and 0.8 Å for Ta", "note": "The lattice lengths are the unstrained crystal's, and the bare levels the strained film's.", "hse06_gap_eV": 4.69, "r2scan_rvv10_gap_without_spin_orbit_coupling_eV": 3.68, "spin_orbit_coupling_included": true, "bare_ionisation_energy_eV": 8.17, "bare_electron_affinity_eV": 3.49}, "fit": "1 cell of Ta₂O₅(111) on 2 of GdNbO₄(010), with [1-10] along [100], in 54.1 Å² and 180 atoms; the film is strained by +4.8% and +3.1% in the plane and −2.2% along its normal", "values": {"valence_offset_eV": 0.95, "conduction_offset_eV": 0.45, "work_of_separation_J_per_m2": 1.17, "shortest_distance_across_A": 2.04, "interface_dipole_eV": 0.83, "alignment": "staggered (type II), with the lower conduction edge in GdNbO₄ and the higher valence edge in Ta₂O₅"}, "standard_errors": {}, "definitions": {"valence_offset_eV": "The film's valence edge less the substrate's.", "conduction_offset_eV": "The film's conduction edge less the substrate's.", "work_of_separation_J_per_m2": "The energy to part the interface into two relaxed slabs, with the film still strained.", "shortest_distance_across_A": "The shortest distance between an atom of the substrate and one of the film.", "interface_dipole_eV": "How far joining raises the film's levels against the substrate's, from where a common vacuum level puts them."}, "search": ["the learned potential PET-MAD, with D3's dispersion, relaxed 32 placings, and has a work of separation of 1.12 J/m² for this one", "GdNbO₄ ends, before relaxing and in one cell of its face, in O₂, GdNb at 1.0 Å, O₂ at 2.0 Å, O₂ at 2.7 Å", "Ta₂O₅ ends, before relaxing and in one cell of its face, in O₂, Ta₂O₂ at 0.8 Å, O₂ at 1.3 Å, Ta₂O₂ at 1.9 Å", "the potential has no spin, and was given Y in place of Gd"], "other_endings": [], "bonding": "shortest distance across 2.04 Å (Ta–O, the film's atom first); contacts within 1.17 times their covalent radii and 0.7 Å of both atoms' shortest: Ta–O 3.7 per nm² at 2.04–2.14 Å, O–Gd 5.5 per nm² at 2.26–3.05 Å", "structure": {"cell_A": [[-4.697, 5.31, 0.0], [-5.493, -5.31, 0.0], [0.0, 0.0, 56.0]], "symbols": "O O Gd Nb O O O O Nb Gd O O O O Gd Nb O O O O Nb Gd O O O O Gd Nb O O O O Nb Gd O O O O Gd Nb O O O O Nb Gd O O O O Gd Nb O O O O Nb Gd O O O O Gd Nb O O O O Nb Gd O O O O Gd Nb O O O O Nb Gd O O O O Gd Nb O O O O Nb Gd O O O O O Ta O Ta O O Ta O Ta O O O O O O Ta O Ta O O Ta O Ta O O O O O O Ta O Ta O O Ta O Ta O O O O O O Ta O Ta O O Ta O Ta O O O O O O Ta O Ta O O Ta O Ta O O O O O O Ta O Ta O O Ta O Ta O O O", "substrate_atoms": 96, "positions_from_the_learned_potential_A": [[-5.34, -1.09, 7.53], [-2.29, 1.1, 7.53], [-3.62, 2.66, 8.52], [-1.27, 0.0, 8.58], [-7.59, -1.27, 9.39], [-5.54, -4.04, 9.4], [-2.65, 1.32, 10.21], [-4.59, 3.99, 10.21], [-3.82, 0.0, 10.98], [-6.57, -2.65, 11.22], [-5.04, 0.85, 12.1], [-7.7, -0.85, 12.1], [-2.43, 1.81, 12.97], [-4.82, 3.5, 12.97], [-6.37, -0.0, 13.87], [-3.62, 2.66, 14.12], [-4.77, 1.36, 14.94], [-7.96, -1.36, 14.94], [-5.42, -1.36, 15.64], [-2.23, 1.36, 15.64], [-6.57, -2.66, 16.46], [-3.82, 0.0, 16.71], [-7.76, -1.81, 17.6], [-5.37, -3.5, 17.6], [-5.18, -0.84, 18.48], [-2.47, 0.84, 18.48], [-3.62, 2.66, 19.38], [-1.27, 0.0, 19.62], [-7.52, -1.3, 20.44], [-5.62, -4.01, 20.44], [-2.67, 1.3, 21.15], [-4.57, 4.01, 21.15], [-3.82, -0.0, 21.97], [-6.57, -2.66, 22.22], [-5.01, 0.84, 23.11], [-7.72, -0.84, 23.11], [-2.4, 1.8, 23.98], [-4.83, 3.5, 23.94], [-6.35, 0.0, 24.86], [-3.62, 2.68, 25.07], [-4.81, 1.4, 25.91], [-7.88, -1.38, 25.85], [-5.38, -1.29, 26.65], [-2.3, 1.32, 26.7], [-6.72, -2.54, 27.38], [-3.76, -0.2, 27.76], [-7.98, -1.65, 28.48], [-5.53, -3.42, 28.39], [-4.95, 4.22, 7.53], [-7.39, 1.1, 7.53], [-4.02, -2.65, 8.52], [-6.37, 0.0, 8.58], [-2.5, -1.27, 9.39], [-5.14, 1.27, 9.4], [-7.75, 1.32, 10.21], [-4.99, -1.32, 10.21], [-8.92, 0.0, 10.98], [-6.17, 2.66, 11.22], [-5.44, -4.46, 12.1], [-2.6, -0.85, 12.1], [-7.52, 1.81, 12.97], [-5.21, -1.81, 12.97], [-1.27, -0.0, 13.87], [-4.02, -2.66, 14.12], [-5.17, -3.95, 14.94], [-2.87, -1.36, 14.94], [-5.02, 3.95, 15.64], [-7.32, 1.36, 15.64], [-6.17, 2.66, 16.46], [-8.92, 0.0, 16.71], [-2.67, -1.81, 17.6], [-4.98, 1.81, 17.6], [-4.78, 4.47, 18.48], [-7.56, 0.84, 18.48], [-4.02, -2.66, 19.38], [-6.37, -0.0, 19.62], [-2.42, -1.3, 20.44], [-5.22, 1.3, 20.44], [-7.77, 1.3, 21.15], [-4.97, -1.3, 21.15], [-8.92, -0.0, 21.97], [-6.17, 2.66, 22.22], [-5.41, -4.47, 23.11], [-2.63, -0.84, 23.11], [-7.49, 1.81, 24.01], [-5.22, -1.8, 23.97], [-1.27, 0.0, 24.84], [-4.03, -2.65, 25.1], [-5.2, -3.95, 25.84], [-2.79, -1.41, 25.95], [-4.85, 3.97, 26.56], [-7.4, 1.37, 26.73], [-6.05, 2.64, 27.33], [-9.04, 0.19, 27.71], [-2.06, -1.53, 28.49], [-5.07, 1.54, 28.6], [-4.71, -3.8, 48.47], [-7.33, -2.08, 48.44], [-4.34, -0.89, 47.91], [-3.39, -2.56, 47.74], [-6.6, 1.4, 47.75], [-0.36, 0.18, 47.58], [-1.58, -1.1, 48.09], [-3.92, 1.86, 47.11], [-5.16, 0.55, 46.8], [-9.2, -0.71, 46.72], [-7.85, -2.18, 46.79], [-1.41, 1.25, 46.44], [-3.87, -2.78, 46.05], [-6.19, -1.31, 45.95], [-3.73, -0.19, 45.26], [-6.02, 1.25, 45.14], [-3.07, 2.57, 44.67], [-2.18, 0.68, 44.48], [-0.86, -0.74, 44.45], [-4.94, -1.94, 44.46], [-6.01, -3.36, 44.1], [-8.29, -0.0, 43.87], [-3.95, 3.93, 43.48], [-3.29, -2.57, 43.54], [-6.76, 1.3, 43.43], [-5.81, -0.7, 43.2], [-2.84, 0.58, 42.79], [-5.07, 2.11, 42.67], [-8.08, -2.09, 42.02], [-4.83, 4.74, 41.9], [-7.34, 0.71, 41.49], [-6.39, -1.27, 41.3], [-5.12, -2.68, 41.2], [-3.69, 1.39, 41.24], [-4.84, 0.03, 40.82], [-2.34, -1.9, 40.64], [-3.49, -3.25, 40.22], [-2.06, 0.82, 40.26], [-0.79, -0.59, 40.16], [-4.54, 2.73, 39.97], [-7.05, -1.3, 39.56], [-9.29, 0.23, 39.44], [-6.8, 1.34, 38.79], [-4.35, -2.45, 38.67], [-1.37, -1.17, 38.26], [-5.11, 2.16, 38.08], [-3.85, 0.75, 37.97], [-7.9, -0.49, 38.01], [-3.56, 3.46, 37.59], [-6.56, -3.77, 37.41], [-2.22, 0.18, 37.0], [-6.28, -1.06, 37.04], [-5.01, -2.47, 36.93], [-8.76, 0.85, 36.74], [-5.78, 2.13, 36.34], [-3.32, -1.65, 36.21], [-0.83, -0.54, 35.56], [-3.08, 0.98, 35.45], [-5.59, -3.05, 35.04], [-9.32, 0.27, 34.83], [-8.09, -1.15, 34.77], [-6.66, 2.97, 34.75], [-7.79, 1.58, 34.36], [-5.37, -0.36, 34.21], [-6.45, -1.74, 33.78], [-5.06, 2.38, 33.81], [-3.74, 0.96, 33.74], [-2.89, -1.01, 33.47], [-5.29, -5.03, 33.07], [-2.14, 1.75, 33.04], [-5.11, -2.4, 32.27], [-7.47, -0.98, 32.28], [-4.58, 0.42, 31.88], [-3.56, -1.43, 31.46], [-7.01, 2.41, 31.27], [-6.13, -4.34, 31.45], [-1.97, -0.24, 31.15], [-4.22, 2.85, 30.7], [-5.57, 1.41, 30.57], [-9.5, 0.19, 30.3], [-8.1, -1.36, 30.59], [-6.99, -2.92, 30.5], [-4.23, -1.0, 29.8], [-6.84, 0.12, 29.95]], "relaxed_positions_A": [[-5.34, -1.09, 7.53], [-2.29, 1.1, 7.53], [-3.62, 2.66, 8.52], [-1.27, 0.0, 8.58], [-7.59, -1.27, 9.39], [-5.54, -4.04, 9.4], [-2.65, 1.32, 10.21], [-4.59, 3.99, 10.21], [-3.82, 0.0, 10.98], [-6.57, -2.65, 11.22], [-5.04, 0.85, 12.1], [-7.7, -0.85, 12.1], [-2.43, 1.81, 12.97], [-4.82, 3.5, 12.97], [-6.37, 0.0, 13.87], [-3.62, 2.66, 14.12], [-4.77, 1.36, 14.94], [-7.96, -1.36, 14.94], [-5.42, -1.36, 15.64], [-2.23, 1.36, 15.64], [-6.57, -2.66, 16.46], [-3.82, 0.0, 16.71], [-7.76, -1.81, 17.6], [-5.37, -3.5, 17.6], [-5.18, -0.84, 18.48], [-2.47, 0.84, 18.48], [-3.62, 2.66, 19.38], [-1.27, 0.0, 19.62], [-7.52, -1.3, 20.44], [-5.62, -4.01, 20.44], [-2.67, 1.3, 21.15], [-4.57, 4.01, 21.15], [-3.82, 0.0, 21.97], [-6.57, -2.66, 22.22], [-5.01, 0.84, 23.11], [-7.72, -0.84, 23.11], [-2.42, 1.8, 23.99], [-4.81, 3.5, 23.96], [-6.35, 0.01, 24.9], [-3.62, 2.67, 25.11], [-4.8, 1.4, 25.95], [-7.88, -1.39, 25.88], [-5.37, -1.31, 26.67], [-2.29, 1.31, 26.7], [-6.71, -2.56, 27.41], [-3.76, -0.2, 27.81], [-7.97, -1.71, 28.52], [-5.54, -3.4, 28.46], [-4.95, 4.22, 7.53], [-7.39, 1.1, 7.53], [-4.02, -2.65, 8.52], [-6.37, 0.0, 8.58], [-2.5, -1.27, 9.39], [-5.14, 1.27, 9.4], [-7.75, 1.32, 10.21], [-4.99, -1.32, 10.21], [-8.92, 0.0, 10.98], [-6.17, 2.66, 11.22], [-5.44, -4.46, 12.1], [-2.6, -0.85, 12.1], [-7.52, 1.81, 12.97], [-5.21, -1.81, 12.97], [-1.27, 0.0, 13.87], [-4.02, -2.66, 14.12], [-5.17, -3.95, 14.94], [-2.87, -1.36, 14.94], [-5.02, 3.95, 15.64], [-7.32, 1.36, 15.64], [-6.17, 2.66, 16.46], [-8.92, 0.0, 16.71], [-2.67, -1.81, 17.6], [-4.98, 1.81, 17.6], [-4.78, 4.47, 18.48], [-7.56, 0.84, 18.48], [-4.02, -2.66, 19.38], [-6.37, 0.0, 19.62], [-2.42, -1.3, 20.44], [-5.22, 1.3, 20.44], [-7.77, 1.3, 21.15], [-4.97, -1.3, 21.15], [-8.92, 0.0, 21.97], [-6.17, 2.66, 22.22], [-5.41, -4.47, 23.11], [-2.63, -0.84, 23.11], [-7.52, 1.81, 24.01], [-5.2, -1.79, 23.98], [-1.27, 0.0, 24.88], [-4.03, -2.65, 25.13], [-5.2, -3.94, 25.9], [-2.78, -1.43, 25.98], [-4.84, 3.97, 26.6], [-7.4, 1.38, 26.75], [-6.04, 2.65, 27.37], [-9.02, 0.19, 27.8], [-2.03, -1.53, 28.55], [-5.09, 1.54, 28.65], [-4.73, -3.82, 48.5], [-7.35, -2.1, 48.47], [-4.35, -0.91, 47.94], [-3.4, -2.58, 47.78], [-6.62, 1.39, 47.79], [-0.38, 0.16, 47.62], [-1.6, -1.12, 48.13], [-3.93, 1.84, 47.15], [-5.18, 0.53, 46.84], [-9.21, -0.73, 46.76], [-7.87, -2.2, 46.83], [-1.42, 1.23, 46.47], [-3.89, -2.8, 46.08], [-6.21, -1.33, 45.99], [-3.75, -0.21, 45.3], [-6.04, 1.23, 45.18], [-3.08, 2.56, 44.71], [-2.19, 0.66, 44.52], [-0.87, -0.76, 44.49], [-4.96, -1.96, 44.5], [-6.03, -3.38, 44.13], [-8.31, -0.02, 43.91], [-3.96, 3.91, 43.52], [-3.31, -2.59, 43.58], [-6.77, 1.28, 43.47], [-5.83, -0.72, 43.23], [-2.85, 0.56, 42.83], [-5.09, 2.09, 42.7], [-8.09, -2.11, 42.05], [-4.84, 4.72, 41.94], [-7.36, 0.69, 41.53], [-6.4, -1.29, 41.34], [-5.14, -2.7, 41.24], [-3.7, 1.37, 41.28], [-4.85, 0.01, 40.86], [-2.36, -1.91, 40.68], [-3.51, -3.27, 40.26], [-2.07, 0.8, 40.3], [-0.81, -0.61, 40.19], [-4.55, 2.71, 40.01], [-7.07, -1.32, 39.6], [-9.31, 0.21, 39.48], [-6.82, 1.32, 38.83], [-4.36, -2.47, 38.71], [-1.39, -1.19, 38.3], [-5.13, 2.14, 38.11], [-3.86, 0.73, 38.01], [-7.92, -0.51, 38.05], [-3.58, 3.44, 37.63], [-6.58, -3.79, 37.45], [-2.23, 0.16, 37.03], [-6.29, -1.08, 37.07], [-5.03, -2.49, 36.97], [-8.77, 0.84, 36.78], [-5.8, 2.12, 36.37], [-3.34, -1.67, 36.25], [-0.85, -0.56, 35.6], [-3.09, 0.96, 35.48], [-5.6, -3.06, 35.07], [-9.34, 0.25, 34.88], [-8.11, -1.17, 34.81], [-6.68, 2.94, 34.79], [-7.81, 1.55, 34.4], [-5.38, -0.37, 34.25], [-6.47, -1.76, 33.83], [-5.08, 2.37, 33.83], [-3.75, 0.96, 33.78], [-2.9, -1.02, 33.52], [-5.3, -5.04, 33.12], [-2.15, 1.74, 33.08], [-5.12, -2.43, 32.33], [-7.46, -0.97, 32.32], [-4.58, 0.39, 31.92], [-3.57, -1.46, 31.52], [-7.02, 2.39, 31.32], [-6.15, -4.35, 31.5], [-1.98, -0.26, 31.19], [-4.23, 2.83, 30.74], [-5.56, 1.42, 30.63], [-9.52, 0.17, 30.33], [-8.07, -1.35, 30.63], [-7.0, -2.92, 30.56], [-4.23, -1.05, 29.85], [-6.86, 0.11, 29.95]], "largest_force_eV_per_A": 0.038}, "run_times": ["structure search with the learned potential PET-MAD and D3 (180 atoms): 529 s on 16 vCPUs (AMD EPYC).", "r²SCAN+rVV10 potentials and edges of a bulk crystal in our DFT code (12 atoms): 18 s on 16 vCPUs (AMD EPYC).", "HSE06 band edges of a bulk crystal in our DFT code (12 atoms): 48 s on 16 vCPUs (AMD EPYC).", "r²SCAN+rVV10 potentials and edges of a bulk crystal in our DFT code (14 atoms): 9 s on 16 vCPUs (Intel Xeon).", "HSE06 band edges of a bulk crystal in our DFT code (14 atoms): 10 s on 16 vCPUs (AMD EPYC).", "r²SCAN+rVV10 relaxation of a slab in our DFT code, 2 runs (96 to 180 atoms): 358 to 1,867 s each on 16 vCPUs (AMD EPYC, Intel Xeon).", "r²SCAN+rVV10 single point of a slab in our DFT code, 2 runs (96 to 180 atoms): 146 to 1,550 s each on 16 vCPUs (AMD EPYC, Intel Xeon).", "r²SCAN+rVV10 relaxation of a slab in our DFT code (84 atoms): 35 s on 16 vCPUs (AMD EPYC).", "r²SCAN+rVV10 single point of a slab in our DFT code (84 atoms): 51 s on 16 vCPUs (AMD EPYC)."]}